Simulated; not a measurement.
{"formula": "FrTlCl3", "space_group": "Fm-3m", "property": "orbital make-up of the electronic states", "method": {"name": "r²SCAN+rVV10, with Löwdin's projections of the states", "program": "our DFT code", "known_error": "In our tests on 61 crystals, our DFT code and VASP agreed within 0.05 eV on a centre and 1 point on a share nine times in ten, but another choice of orbitals often changes a share by 10 to 60% of itself, and typically moves a centre by 0.1 eV, or by 0.3 for an early metal's d and 0.7 for a metal's p."}, "notes": ["Our DFT code projects the states on free atoms' orbitals, made orthogonal by Löwdin's method, and our own script averages over energy, so counts and shares are approximate.", "A shell's centre is the mean energy of the middle 80% of its filled states, over all its element's atoms, and its marks are the means around their 10% and 90% points. Its count includes its share of the bonds, so a formally empty shell has one too.", "Energies are from the valence-band top, and states are counted down to −17 eV. A shell may have gaps between its marks, so its centre is a mean and needn't be a level. Weight in a distant band can pull a mark far out, and the centre too.", "The shares of the highest filled and the lowest empty state are means over any states that are degenerate with them. Those within 0.3 eV can differ, since a flatter band nearby can outweigh that state.", "The rest of the states lies in shells that aren't named, such as most elements' outer s, or in no orbital, as between the atoms. Most metals' empty p shells aren't projected on, so their neighbours' counts and shares take in part of that weight.", "These states are calculated without spin–orbit coupling, which would split Tl 6p.", "The remaining notes are on the crystal's structure and ground state.", "Nearly all the compounds of Fr from which the hull is built are copies of like elements' compounds, so a missing competing phase is likelier than usual.", "The gap of a halide in r²SCAN+rVV10 is typically 25 to 35% too narrow, by our tests."], "structure": {"cell": {"a": 11.085}, "sites": [["Fr", "8c", 0.25, 0.25, 0.25], ["Tl", "4a", 0, 0, 0], ["Tl", "4b", 0.5, 0.5, 0.5], ["Cl", "24e", 0.2344, 0, 0]], "relaxed_in": "r²SCAN+rVV10", "starting_structure": "a guess, made by putting other elements into another crystal's structure, with its cell estimated from like compounds, by learned potentials and a fit to DFT's volumes"}, "values": {"filled_shells": {"Tl 6s": {"electrons_per_atom": 1.5, "centre_eV": -4.54, "lower_mark_eV": -9.1, "upper_mark_eV": -0.4}, "Tl 6p": {"electrons_per_atom": 1.1, "centre_eV": null, "lower_mark_eV": null, "upper_mark_eV": -2.3}, "Cl 3p": {"electrons_per_atom": 5.5, "centre_eV": -2.37, "lower_mark_eV": -4.4, "upper_mark_eV": -1.7}}, "shares_within_0.3_eV_of_the_valence_band_top_percent": {"Cl 3p": 57, "Tl 6s": 37, "Tl 6p": 2, "the rest": 4}, "shares_within_0.3_eV_of_the_conduction_band_bottom_percent": {"Tl 6s": 41, "Cl 3p": 36, "Tl 6p": 15, "the rest": 7}, "shares_of_the_highest_filled_state_percent": {"Cl 3p": 60, "Tl 6s": 36, "the rest": 4}, "shares_of_the_lowest_empty_state_percent": {"Tl 6s": 41, "Cl 3p": 33, "Tl 6p": 18, "the rest": 8}}, "ground_state": {"method": "r²SCAN+rVV10", "program": "our DFT code", "energy_above_hull_meV_per_atom": 5, "magnetic_order": "none"}, "notes_on_the_results": {"notes": ["Part of Tl 6p lies far down, among the s bands, which pull its lower mark down to −14.9 eV, and can pull its centre too, which comes out at −7.17 eV, so neither is given as a value."]}, "run_times": {"this_property": ["Our DFT code, r²SCAN+rVV10 single point with density of states (10 atoms, 4×4×4 k-mesh, 9×9×9 k-mesh for the density of states): 16 s on 16 vCPUs (Intel Xeon)."]}}